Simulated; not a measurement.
{"material": "Cc Ga₂Se₃(010) on Pnma YF₃(010)", "family": "junctions of semiconductors and insulators", "design": {"substrate": "YF3", "film": "Ga2Se3", "fit": 1}, "method": "One abrupt interface between two stoichiometric slabs in vacuum, at 0 K, with the film strained to the substrate. Indices are on the axes of each space group's standard setting. Each crystal was relaxed beforehand in r²SCAN+rVV10 in VASP. The learned potential PET-MAD ranked its faces and endings, and with D3 chose the arrangement, and but for magnetic metals and some other magnets set the film's thinning and inner displacements and each slab's far face, which DFT holds as they are. r²SCAN+rVV10 in our DFT code (PAW, 480 eV, dipole correction) relaxed up to 6 Å on each side of the interface, and the same atoms of each slab alone, for up to three pairs of endings. The values are those of the pair with the highest work of separation less the cost of its two cuts, which is the potential's less what the bare slabs gain in DFT. Band edges are those of the unstrained bulk crystals in HSE06, plus any spin–orbit shift from r²SCAN in VASP, lined up by the atoms' potentials in each slab's middle, and followed to the interface along any field there.", "check_against_measurements": {"summary": "The valence offsets were compared with published measurements on 103 pairs, whatever face was measured, and the conduction offsets on 40, many of them derived from measured gaps. They were 0.91 and 0.93 eV off (root mean square). Half of the valence offsets were within 0.38 eV, but 19 missed by over 1 eV, and the worst by 3.9 eV. Sorted afterwards, those with a face that is said to be made neutral by a partly filled plane, or with a warning of a field, did no better than predicting no change, and those with a gap of over 6 eV were about 1.2 eV off. The work and the dipole are unchecked. About a fifth of the library was added after this comparison: most of its magnets, ordered alloys and semimetals, every crystal of over 24 atoms, and those with Pr, Nd or a noble gas.", "properties": {"valence offset": {"bar": "missed, with a mean error in a change of 0.92 eV, against a bar of 0.35 and 1.76 for predicting no change", "least_change_taken_as_resolved": "0.95 eV"}, "conduction offset": {"bar": "missed, with a mean error in a change of 0.70 eV, against a bar of 0.35 and 1.42 for predicting no change", "least_change_taken_as_resolved": "0.95 eV"}}}, "known_limit": "Our DFT code often warns that a k-mesh, which is shifted off Γ, lacks the crystal's symmetry. For 107 bulk crystals with that warning, the HSE06 gaps were within 0.1 eV of VASP's. Its effect on the slabs is untested.", "warnings": ["Nothing tests how far the two crystals would react in time, or whether this interface could be grown. Other faces, endings or oxygen contents can give very different values."], "caution": "Some of these results are doubtful; see the notes after them.", "substrate": {"formula": "YF3", "space_group": "Pnma", "lattice_lengths_A": [6.37, 6.835, 4.34], "face": "(010)", "cells_in_the_ending": 1, "outer_planes_before_relaxing": "F₂, Y₂F₂ at 1.3 Å, F₂ at 2.6 Å", "on_the_relaxed_bare_face": "each element's outermost atom lies at a depth of 0.0 Å for F and 1.3 Å for Y", "hse06_gap_eV": 10.31, "r2scan_rvv10_gap_without_spin_orbit_coupling_eV": 8.72, "spin_orbit_coupling_included": true, "bare_ionisation_energy_eV": 10.79, "bare_electron_affinity_eV": 0.48}, "film": {"formula": "Ga2Se3", "space_group": "Cc", "lattice_lengths_A": [6.68, 11.665, 6.658], "face": "(010)", "cells_in_the_ending": 1, "outer_planes_before_relaxing": "GaSe₂, Ga₂Se₂ at 2.0 Å", "on_the_relaxed_bare_face": "each element's outermost atom lies at a depth of 0.0 Å for Se and 0.6 Å for Ga", "note": "The lattice lengths are the unstrained crystal's, and the bare levels the strained film's.", "hse06_gap_eV": 2.06, "r2scan_rvv10_gap_without_spin_orbit_coupling_eV": 1.6, "spin_orbit_coupling_included": true, "bare_ionisation_energy_eV": 5.77, "bare_electron_affinity_eV": 3.71}, "fit": "2 cells of Ga₂Se₃(010) on 3 of YF₃(010), with [101] along [101], in 82.9 Å² and 224 atoms; the film is strained by +0.8% and −2.3% in the plane and +0.6% along its normal", "values": {"valence_offset_eV": 5.29, "conduction_offset_eV": -2.97, "work_of_separation_J_per_m2": 0.3, "shortest_distance_across_A": 1.88, "interface_dipole_eV": 0.27, "alignment": "straddling (type I), with the lower conduction edge in Ga₂Se₃ and the higher valence edge in Ga₂Se₃"}, "standard_errors": {}, "definitions": {"valence_offset_eV": "The film's valence edge less the substrate's.", "conduction_offset_eV": "The film's conduction edge less the substrate's.", "work_of_separation_J_per_m2": "The energy to part the interface into two relaxed slabs, with the film still strained.", "shortest_distance_across_A": "The shortest distance between an atom of the substrate and one of the film.", "interface_dipole_eV": "How far joining raises the film's levels against the substrate's, from where a common vacuum level puts them."}, "search": ["the learned potential PET-MAD, with D3's dispersion, relaxed 32 placings, and has a work of separation of 0.30 J/m² for this one", "YF₃ ends, before relaxing and in one cell of its face, in F₂, Y₂F₂ at 1.3 Å, F₂ at 2.6 Å", "Ga₂Se₃ ends, before relaxing and in one cell of its face, in GaSe₂, Ga₂Se₂ at 2.0 Å"], "other_endings": [], "bonding": "shortest distance across 1.88 Å (Ga–F, the film's atom first); contacts within 1.17 times their covalent radii and 0.7 Å of both atoms' shortest: Ga–F 1.2 per nm² at 1.88 Å, Se–Y 3.6 per nm² at 3.27–3.40 Å", "structure": {"cell_A": [[4.34, 6.37, 0.0], [-8.679, 6.37, 0.0], [0.0, 0.0, 57.6]], "symbols": "F F Y Y F F F F F F Y Y F F F F F F Y Y F F F F F F Y Y F F F F F F Y Y F F F F F F Y Y F F F F F F Y Y F F F F F F Y Y F F F F F F Y Y F F F F F F Y Y F F F F F F Y Y F F F F F F Y Y F F F F F F Y Y F F F F F F Y Y F F F F F F Y Y F F F F F F Y Y F F F F F F Y Y F F F F F F Y Y F F F F Se Se Ga Se Ga Ga Se Ga Se Se Se Se Ga Se Ga Ga Se Ga Se Se Se Se Ga Se Ga Ga Se Ga Se Se Se Se Ga Se Ga Ga Se Ga Se Se Se Se Ga Se Ga Ga Se Ga Se Se Se Se Ga Se Ga Ga Se Ga Se Se Se Se Ga Se Ga Ga Se Ga Se Se Se Se Ga Se Ga Ga Se Ga Se Se", "substrate_atoms": 144, "positions_from_the_learned_potential_A": [[-1.57, 10.56, 7.1], [-0.6, 7.38, 7.1], [-4.68, 5.56, 8.37], [-1.83, 8.74, 8.37], [-3.89, 9.69, 8.32], [-2.61, 6.5, 8.32], [-0.55, 7.42, 9.68], [-1.62, 10.61, 9.68], [-3.82, 11.7, 10.52], [-2.69, 8.51, 10.52], [-4.07, 7.21, 11.81], [-2.45, 10.39, 11.81], [-0.37, 9.42, 11.82], [-6.14, 6.23, 11.82], [-2.68, 8.5, 13.1], [-3.83, 11.68, 13.1], [-1.66, 10.61, 13.96], [-0.51, 7.43, 13.96], [-4.61, 5.54, 15.24], [-1.9, 8.72, 15.24], [-3.97, 9.69, 15.24], [-2.54, 6.5, 15.24], [-0.51, 7.43, 16.52], [-1.66, 10.61, 16.52], [-3.83, 11.68, 17.38], [-2.68, 8.5, 17.38], [-4.07, 7.2, 18.66], [-2.44, 10.39, 18.66], [-0.37, 9.42, 18.66], [-6.14, 6.24, 18.66], [-2.68, 8.5, 19.93], [-3.83, 11.68, 19.93], [-1.66, 10.61, 20.8], [-0.51, 7.43, 20.8], [-4.61, 5.52, 22.08], [-1.9, 8.7, 22.08], [-3.96, 9.68, 22.09], [-2.56, 6.51, 22.08], [-0.54, 7.43, 23.39], [-1.66, 10.56, 23.44], [-3.81, 11.68, 24.42], [-2.77, 8.44, 24.25], [-4.17, 7.15, 25.63], [-2.46, 10.22, 25.55], [-0.4, 9.37, 25.69], [-6.27, 6.11, 25.84], [-2.74, 8.35, 26.8], [-0.18, 0.51, 27.56], [2.77, 4.19, 7.1], [-4.94, 7.38, 7.1], [-4.68, 11.93, 8.37], [-6.17, 8.74, 8.37], [0.45, 3.32, 8.32], [-6.95, 6.5, 8.32], [-4.89, 7.42, 9.68], [2.72, 4.24, 9.68], [0.52, 5.33, 10.52], [-7.03, 8.51, 10.52], [0.27, 0.84, 11.81], [1.89, 4.02, 11.81], [-4.71, 9.42, 11.82], [2.54, 6.23, 11.82], [-7.02, 8.5, 13.1], [0.51, 5.31, 13.1], [2.68, 4.24, 13.96], [-4.85, 7.43, 13.96], [-4.61, 11.91, 15.24], [-6.24, 8.72, 15.24], [0.37, 3.32, 15.24], [-6.88, 6.5, 15.24], [-4.85, 7.43, 16.52], [2.68, 4.24, 16.52], [0.51, 5.31, 17.38], [-7.02, 8.5, 17.38], [0.27, 0.83, 18.66], [1.9, 4.02, 18.66], [-4.71, 9.42, 18.66], [2.54, 6.24, 18.66], [-7.02, 8.5, 19.93], [0.51, 5.31, 19.93], [2.68, 4.24, 20.8], [-4.85, 7.43, 20.8], [-4.6, 11.9, 22.07], [-6.24, 8.7, 22.05], [0.37, 3.33, 22.1], [-6.87, 6.47, 22.1], [-4.9, 7.38, 23.42], [2.73, 4.21, 23.35], [0.57, 5.36, 24.16], [-6.98, 8.47, 24.18], [0.22, 0.99, 25.46], [1.87, 4.04, 25.43], [-4.71, 9.51, 25.68], [2.63, 6.21, 25.43], [-7.09, 8.66, 26.68], [0.72, 5.3, 26.75], [-1.57, 4.19, 7.1], [-0.6, 1.01, 7.1], [-0.34, 5.56, 8.37], [-1.83, 2.38, 8.37], [-3.89, 3.32, 8.32], [1.73, 6.5, 8.32], [-0.55, 1.05, 9.68], [-1.62, 4.24, 9.68], [-3.82, 5.33, 10.52], [-2.69, 2.14, 10.52], [0.27, 7.21, 11.81], [-2.45, 4.02, 11.81], [-0.37, 3.05, 11.82], [-1.8, 6.23, 11.82], [-2.68, 2.13, 13.1], [-3.83, 5.31, 13.1], [-1.66, 4.24, 13.96], [-0.51, 1.06, 13.96], [-0.27, 5.54, 15.24], [-1.9, 2.35, 15.24], [-3.97, 3.32, 15.24], [1.8, 6.5, 15.24], [-0.51, 1.06, 16.52], [-1.66, 4.24, 16.52], [-3.83, 5.31, 17.38], [-2.68, 2.13, 17.38], [0.27, 7.2, 18.66], [-2.44, 4.02, 18.66], [-0.37, 3.05, 18.66], [-1.8, 6.24, 18.66], [-2.68, 2.13, 19.93], [-3.83, 5.31, 19.93], [-1.66, 4.24, 20.8], [-0.51, 1.06, 20.8], [-0.27, 5.55, 22.07], [-1.91, 2.36, 22.05], [-3.99, 3.33, 22.07], [1.81, 6.5, 22.07], [-0.5, 1.05, 23.33], [-1.7, 4.29, 23.34], [-3.85, 5.34, 24.28], [-2.72, 2.17, 24.15], [0.42, 7.17, 25.55], [-2.43, 4.06, 25.5], [-0.35, 3.18, 25.34], [-1.63, 6.19, 25.61], [-2.41, 2.15, 26.58], [-3.74, 5.37, 26.8], [-0.37, 1.17, 50.5], [1.58, 4.24, 50.37], [-4.48, 6.46, 49.91], [-1.49, 4.31, 48.5], [-3.77, 3.54, 48.43], [-8.18, 6.8, 48.41], [-5.85, 7.48, 48.21], [-0.51, 3.35, 46.48], [-0.56, 1.02, 46.39], [1.68, 4.42, 46.4], [-1.56, 4.42, 44.53], [-6.01, 7.39, 44.53], [-3.75, 3.35, 44.47], [-0.39, 1.1, 42.64], [1.63, 6.74, 42.58], [-0.54, 3.55, 42.48], [1.78, 4.28, 42.43], [-1.58, 6.54, 40.59], [-1.67, 4.2, 40.54], [-5.9, 7.61, 40.53], [-0.48, 1.24, 38.66], [1.58, 4.2, 38.66], [-4.83, 6.54, 38.61], [-1.48, 4.28, 36.77], [-3.79, 3.55, 36.71], [-8.13, 6.74, 36.62], [-5.82, 7.47, 36.56], [-0.49, 3.35, 34.72], [-0.59, 1.02, 34.67], [1.69, 4.42, 34.67], [-1.54, 4.37, 32.77], [-6.1, 7.42, 32.89], [-3.74, 3.31, 32.75], [-0.43, 1.04, 30.91], [1.55, 6.79, 30.76], [-0.48, 3.45, 30.74], [1.78, 4.31, 30.63], [-1.42, 6.43, 29.41], [-1.76, 4.21, 28.9], [-5.7, 7.59, 28.88], [-2.54, 7.54, 50.5], [-4.93, 4.24, 50.37], [2.03, 6.46, 49.91], [-3.66, 10.68, 48.5], [-5.94, 9.91, 48.43], [-1.67, 6.8, 48.41], [0.66, 7.48, 48.21], [-2.68, 9.72, 46.48], [-2.73, 7.39, 46.39], [-4.83, 4.42, 46.4], [-3.73, 10.79, 44.53], [0.5, 7.39, 44.53], [-5.92, 9.72, 44.47], [-2.56, 7.47, 42.64], [-4.88, 6.74, 42.58], [-2.71, 9.92, 42.48], [-4.73, 4.28, 42.43], [-8.09, 6.54, 40.59], [-3.84, 10.57, 40.54], [0.61, 7.61, 40.53], [-2.65, 7.61, 38.66], [-4.93, 4.2, 38.66], [1.68, 6.54, 38.61], [-3.65, 10.65, 36.77], [-5.96, 9.92, 36.71], [-1.62, 6.74, 36.62], [0.69, 7.47, 36.56], [-2.66, 9.72, 34.72], [-2.76, 7.39, 34.67], [-4.82, 4.42, 34.67], [-3.74, 10.78, 32.76], [0.57, 7.35, 32.83], [-5.94, 9.74, 32.7], [-2.65, 7.46, 31.16], [-4.97, 6.76, 30.94], [-2.66, 9.86, 30.75], [-4.74, 4.31, 30.77], [-7.78, 6.54, 29.05], [-3.66, 10.58, 28.73], [0.4, 7.71, 28.86]], "relaxed_positions_A": [[-1.57, 10.56, 7.1], [-0.6, 7.38, 7.1], [-4.68, 5.56, 8.37], [-1.83, 8.74, 8.37], [-3.89, 9.69, 8.32], [-2.61, 6.5, 8.32], [-0.55, 7.42, 9.68], [-1.62, 10.61, 9.68], [-3.82, 11.7, 10.52], [-2.69, 8.51, 10.52], [-4.07, 7.21, 11.81], [-2.45, 10.39, 11.81], [-0.37, 9.42, 11.82], [-6.14, 6.23, 11.82], [-2.68, 8.5, 13.1], [-3.83, 11.68, 13.1], [-1.66, 10.61, 13.96], [-0.51, 7.43, 13.96], [-4.61, 5.54, 15.24], [-1.9, 8.72, 15.24], [-3.97, 9.69, 15.24], [-2.54, 6.5, 15.24], [-0.51, 7.43, 16.52], [-1.66, 10.61, 16.52], [-3.83, 11.68, 17.38], [-2.68, 8.5, 17.38], [-4.07, 7.2, 18.66], [-2.44, 10.39, 18.66], [-0.37, 9.42, 18.66], [-6.14, 6.24, 18.66], [-2.68, 8.5, 19.93], [-3.83, 11.68, 19.93], [-1.66, 10.61, 20.8], [-0.51, 7.43, 20.8], [-4.62, 5.53, 22.09], [-1.89, 8.71, 22.09], [-3.95, 9.69, 22.08], [-2.57, 6.52, 22.06], [-0.55, 7.43, 23.39], [-1.65, 10.57, 23.43], [-3.81, 11.67, 24.39], [-2.77, 8.45, 24.24], [-4.16, 7.15, 25.61], [-2.45, 10.22, 25.56], [-0.39, 9.36, 25.66], [-6.27, 6.11, 25.8], [-2.72, 8.33, 26.77], [-0.18, 0.51, 27.51], [2.77, 4.19, 7.1], [-4.94, 7.38, 7.1], [-4.68, 11.93, 8.37], [-6.17, 8.74, 8.37], [0.45, 3.32, 8.32], [-6.95, 6.5, 8.32], [-4.89, 7.42, 9.68], [2.72, 4.24, 9.68], [0.52, 5.33, 10.52], [-7.03, 8.51, 10.52], [0.27, 0.84, 11.81], [1.89, 4.02, 11.81], [-4.71, 9.42, 11.82], [2.54, 6.23, 11.82], [-7.02, 8.5, 13.1], [0.51, 5.31, 13.1], [2.68, 4.24, 13.96], [-4.85, 7.43, 13.96], [-4.61, 11.91, 15.24], [-6.24, 8.72, 15.24], [0.37, 3.32, 15.24], [-6.88, 6.5, 15.24], [-4.85, 7.43, 16.52], [2.68, 4.24, 16.52], [0.51, 5.31, 17.38], [-7.02, 8.5, 17.38], [0.27, 0.83, 18.66], [1.9, 4.02, 18.66], [-4.71, 9.42, 18.66], [2.54, 6.24, 18.66], [-7.02, 8.5, 19.93], [0.51, 5.31, 19.93], [2.68, 4.24, 20.8], [-4.85, 7.43, 20.8], [-4.61, 11.9, 22.08], [-6.22, 8.71, 22.05], [0.38, 3.33, 22.08], [-6.88, 6.47, 22.09], [-4.9, 7.38, 23.41], [2.73, 4.22, 23.33], [0.58, 5.36, 24.14], [-6.99, 8.47, 24.15], [0.23, 0.98, 25.44], [1.87, 4.03, 25.42], [-4.7, 9.5, 25.66], [2.63, 6.2, 25.41], [-7.09, 8.64, 26.64], [0.71, 5.29, 26.72], [-1.57, 4.19, 7.1], [-0.6, 1.01, 7.1], [-0.34, 5.56, 8.37], [-1.83, 2.38, 8.37], [-3.89, 3.32, 8.32], [1.73, 6.5, 8.32], [-0.55, 1.05, 9.68], [-1.62, 4.24, 9.68], [-3.82, 5.33, 10.52], [-2.69, 2.14, 10.52], [0.27, 7.21, 11.81], [-2.45, 4.02, 11.81], [-0.37, 3.05, 11.82], [-1.8, 6.23, 11.82], [-2.68, 2.13, 13.1], [-3.83, 5.31, 13.1], [-1.66, 4.24, 13.96], [-0.51, 1.06, 13.96], [-0.27, 5.54, 15.24], [-1.9, 2.35, 15.24], [-3.97, 3.32, 15.24], [1.8, 6.5, 15.24], [-0.51, 1.06, 16.52], [-1.66, 4.24, 16.52], [-3.83, 5.31, 17.38], [-2.68, 2.13, 17.38], [0.27, 7.2, 18.66], [-2.44, 4.02, 18.66], [-0.37, 3.05, 18.66], [-1.8, 6.24, 18.66], [-2.68, 2.13, 19.93], [-3.83, 5.31, 19.93], [-1.66, 4.24, 20.8], [-0.51, 1.06, 20.8], [-0.28, 5.56, 22.07], [-1.9, 2.37, 22.06], [-3.99, 3.33, 22.06], [1.81, 6.51, 22.05], [-0.51, 1.05, 23.32], [-1.69, 4.29, 23.33], [-3.83, 5.33, 24.25], [-2.74, 2.17, 24.12], [0.43, 7.16, 25.55], [-2.42, 4.05, 25.49], [-0.34, 3.17, 25.31], [-1.62, 6.17, 25.6], [-2.38, 2.13, 26.53], [-3.75, 5.35, 26.76], [-0.37, 1.17, 50.46], [1.57, 4.25, 50.33], [-4.48, 6.47, 49.86], [-1.5, 4.32, 48.46], [-3.78, 3.55, 48.38], [-8.19, 6.8, 48.36], [-5.85, 7.49, 48.17], [-0.52, 3.36, 46.43], [-0.57, 1.03, 46.35], [1.68, 4.43, 46.35], [-1.57, 4.43, 44.49], [-6.02, 7.4, 44.48], [-3.75, 3.36, 44.43], [-0.4, 1.11, 42.59], [1.62, 6.75, 42.54], [-0.54, 3.56, 42.44], [1.77, 4.29, 42.38], [-1.58, 6.55, 40.54], [-1.68, 4.21, 40.49], [-5.91, 7.62, 40.49], [-0.49, 1.25, 38.62], [1.57, 4.21, 38.61], [-4.84, 6.55, 38.56], [-1.49, 4.29, 36.73], [-3.8, 3.56, 36.67], [-8.14, 6.75, 36.57], [-5.82, 7.48, 36.52], [-0.5, 3.36, 34.68], [-0.6, 1.03, 34.63], [1.68, 4.43, 34.62], [-1.55, 4.38, 32.72], [-6.13, 7.42, 32.83], [-3.75, 3.31, 32.72], [-0.45, 1.05, 30.86], [1.53, 6.79, 30.69], [-0.49, 3.46, 30.69], [1.77, 4.31, 30.58], [-1.46, 6.45, 29.33], [-1.77, 4.21, 28.83], [-5.69, 7.57, 28.82], [-2.54, 7.54, 50.46], [-4.94, 4.25, 50.33], [2.03, 6.47, 49.86], [-3.67, 10.69, 48.46], [-5.95, 9.92, 48.38], [-1.68, 6.8, 48.36], [0.66, 7.49, 48.17], [-2.69, 9.73, 46.43], [-2.74, 7.4, 46.35], [-4.83, 4.43, 46.35], [-3.74, 10.8, 44.49], [0.49, 7.4, 44.48], [-5.92, 9.73, 44.43], [-2.57, 7.48, 42.59], [-4.88, 6.75, 42.54], [-2.71, 9.93, 42.44], [-4.74, 4.29, 42.38], [-8.09, 6.55, 40.54], [-3.85, 10.58, 40.49], [0.6, 7.62, 40.49], [-2.66, 7.62, 38.62], [-4.94, 4.21, 38.61], [1.67, 6.55, 38.56], [-3.66, 10.66, 36.73], [-5.97, 9.93, 36.67], [-1.63, 6.75, 36.57], [0.68, 7.48, 36.52], [-2.67, 9.73, 34.68], [-2.77, 7.4, 34.63], [-4.83, 4.43, 34.62], [-3.75, 10.78, 32.71], [0.56, 7.35, 32.76], [-5.95, 9.74, 32.67], [-2.65, 7.45, 31.12], [-4.98, 6.75, 30.9], [-2.66, 9.85, 30.72], [-4.74, 4.3, 30.72], [-7.78, 6.55, 29.02], [-3.66, 10.58, 28.69], [0.36, 7.72, 28.78]], "largest_force_eV_per_A": 0.045}, "notes_on_the_results": {"warnings": ["The joined cell has rearranged, moving an atom of F in YF₃ by 1.9 Å, and another search could end elsewhere.", "The crystals have begun to react or mix, and the values include that. These atoms have lost at least half of their shortest bonds to their own crystal, and are bonded to the other: 1 F of YF₃ (from Y to Ga)."]}, "run_times": ["structure search with the learned potential PET-MAD and D3 (224 atoms): 426 s on 16 vCPUs (Intel Xeon).", "r²SCAN+rVV10 potentials and edges of a bulk crystal in our DFT code, 2 runs (10 to 16 atoms): 5 to 39 s each on 16 vCPUs (AMD EPYC).", "HSE06 band edges of a bulk crystal in our DFT code, 2 runs (10 to 16 atoms): 9 to 19 s each on 16 vCPUs (AMD EPYC, Intel Xeon).", "r²SCAN+rVV10 relaxation of a slab in our DFT code, 3 runs (80 to 224 atoms): 60 to 751 s each on 16 vCPUs (AMD EPYC, Intel Xeon).", "r²SCAN+rVV10 single point of a slab in our DFT code, 3 runs (80 to 224 atoms): 59 to 373 s each on 16 vCPUs (AMD EPYC)."]}